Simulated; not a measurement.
{"material": "Pm-3m YPd₃(100) on I-43m Ca₄Al₆O₁₃(100)", "family": "metals on semiconductors and insulators", "design": {"substrate": "Ca4Al6O13", "film": "YPd3", "fit": 1}, "method": "One abrupt interface between two stoichiometric slabs in vacuum, at 0 K, with the film strained to the substrate. Indices are on the axes of each space group's standard setting. Each crystal was relaxed beforehand in r²SCAN+rVV10 in VASP. The learned potential PET-MAD ranked its faces and endings, and with D3 chose the arrangement, and but for magnetic metals and some other magnets set the film's thinning and inner displacements and each slab's far face, which DFT holds as they are. r²SCAN+rVV10 in our DFT code (PAW, 480 eV, dipole correction) relaxed up to 6 Å on each side of the interface, and the same atoms of each slab alone, for up to three pairs of endings. The values are those of the pair with the highest work of separation less the cost of its two cuts, which is the potential's less what the bare slabs gain in DFT. Band edges are those of the unstrained bulk crystals in HSE06, plus any spin–orbit shift from r²SCAN in VASP, lined up by the atoms' potentials in each slab's middle, and followed to the interface along any field there.", "check_against_measurements": {"summary": "The barriers were compared with published measurements on 249 pairs, whatever face was measured and with a pair's two barriers related by its measured gap, and were 0.45 eV off for electrons and 0.53 for holes (root mean square), with the largest misses on wide gaps. Their differences between two substrates under one metal beat predicting none, though for electrons only narrowly without the gaps of over 5 eV, but those between two metals on one substrate didn't: they were 0.44 eV off against 0.38, though 70% of those measured at 0.2 eV or more had the right sign. The works were compared with those of 62 pairs, mostly from liquid drops on ceramics or glass and then raised by 28% (the median by which the solid metals' calculated surface energies exceed their liquids' measured surface tensions), and were 0.76 J/m² too high on average, most of all on nitrides, SiC and diamond, and their differences were worse than predicting none (1.04 against 0.54 J/m²). The dipole is unchecked. Where two metals' barriers were calculated to differ by 0.65 eV or more, the measured difference was typically a third of that, so a ranking of metals is the calculation's, and may not hold in real contacts. The 25 electron barriers that were calculated at 0.6 eV or less, with 1.5 eV or more for holes, were 0.5 eV too low on average. About a fifth of the library was added after this comparison: most of its magnets, ordered alloys and semimetals, every crystal of over 24 atoms, and those with Pr, Nd or a noble gas. Eleven electron barriers with those metals, seven of them Cr's, were then 0.77 eV off, or 0.43 without Cr on BN, which was 2.2 eV too low. Three more were stopped unfinished.", "properties": {"electron barrier": {"bar": "missed, with an error in a change of substrate of 0.63 eV, against a bar of 0.40 and 1.31 for predicting no change", "least_change_taken_as_resolved": "0.65 eV"}, "hole barrier": {"bar": "missed, with an error in a change of substrate of 0.80 eV, against a bar of 0.40 and 1.71 for predicting no change", "least_change_taken_as_resolved": "0.8 eV"}}, "failed": {"a barrier's change between two metals on one substrate": "an error of 0.44 eV, against a bar of 0.40 and 0.38 for predicting no change", "work of separation": "an error in a change of 1.04 J/m², against a bar of 0.45 and 0.54 for predicting no change"}}, "known_limit": "Against measurements of liquid metals on crystals with a gap, this method's works of separation did worse than predicting no change. They are those of ideal, clean faces, and can be many times the measured ones, above all on diamond, SiC and nitrides.", "warnings": ["Nothing tests how far the two crystals would react in time, or whether this interface could be grown. Other faces, endings or oxygen contents can give very different values."], "caution": "Some of these results are doubtful; see the notes after them.", "substrate": {"formula": "Ca4Al6O13", "space_group": "I-43m", "lattice_lengths_A": [8.784, 8.784, 8.784], "face": "(100)", "cells_in_the_ending": 1, "outer_planes_before_relaxing": "CaO, Al at 1.0 Å, CaO₃ at 1.9 Å, O₂ at 2.4 Å (the cut goes through a plane of Ca₂O₄, and leaves it partly filled, with CaO)", "on_the_relaxed_bare_face": "each element's outermost atom lies at a depth of 0.0 Å for O, 0.1 Å for Ca and 0.6 Å for Al", "hse06_gap_eV": 5.6, "r2scan_rvv10_gap_without_spin_orbit_coupling_eV": 4.43, "spin_orbit_coupling_included": false, "bare_ionisation_energy_eV": 6.26, "bare_electron_affinity_eV": 0.67}, "film": {"formula": "YPd3", "space_group": "Pm-3m", "lattice_lengths_A": [4.083, 4.083, 4.083], "face": "(100)", "cells_in_the_ending": 1, "outer_planes_before_relaxing": "YPd, Pd₂ at 2.0 Å", "on_the_relaxed_bare_face": "each element's outermost atom lies at a depth of 0.0 Å for Y and 0.2 Å for Pd", "note": "The lattice lengths are the unstrained crystal's, and the bare levels the strained film's.", "bare_work_function_eV": 3.84}, "fit": "5 cells of YPd₃(100) on 1 of Ca₄Al₆O₁₃(100), with [02-1] along [001], in 77.2 Å² and 175 atoms; the film is strained by −3.8% and −3.8% in the plane and +3.8% along its normal", "values": {"electron_barrier_eV": 0.92, "hole_barrier_eV": 4.67, "work_of_separation_J_per_m2": 1.45, "shortest_distance_across_A": 2.17, "interface_dipole_eV": 2.25}, "standard_errors": {}, "definitions": {"electron_barrier_eV": "The substrate's conduction edge less the Fermi level.", "hole_barrier_eV": "The Fermi level less the substrate's valence edge.", "work_of_separation_J_per_m2": "The energy to part the interface into two relaxed slabs, with the film still strained.", "shortest_distance_across_A": "The shortest distance between an atom of the substrate and one of the film.", "interface_dipole_eV": "How far joining raises the film's levels against the substrate's, from where a common vacuum level puts them."}, "search": ["the learned potential PET-MAD, with D3's dispersion, relaxed 32 placings of 2 pairs of endings, and has a work of separation of 1.64 J/m² for this one", "Ca₄Al₆O₁₃ ends, before relaxing and in one cell of its face, in CaO, Al at 1.0 Å, CaO₃ at 1.9 Å, O₂ at 2.4 Å (the cut goes through a plane of Ca₂O₄, and leaves it partly filled, with CaO)", "YPd₃ ends, before relaxing and in one cell of its face, in YPd, Pd₂ at 2.0 Å"], "other_endings": ["in the same DFT with YPd₃ ending in Pd₂, YPd at 2.0 Å, which ranks 0.66 J/m² behind: electron barrier 1.93 eV, hole barrier 3.67 eV, dipole +2.28 eV and work of separation 0.78 J/m², with a bare work function of 4.88 eV for YPd₃ and Pd–O nearest across (its joined cell's furthest atom, of Ca, moved 3.36 Å; less sure, for a rearranged joined cell and a rearranged bare slab)"], "bonding": "shortest distance across 2.17 Å (Y–O, the film's atom first); contacts within 1.17 times their covalent radii and 0.7 Å of both atoms' shortest: Y–O 6.5 per nm² at 2.17–2.42 Å, Pd–Al 1.3 per nm² at 2.42 Å, Pd–Ca 2.6 per nm² at 3.03–3.09 Å", "structure": {"cell_A": [[8.784, 0.0, 0.0], [0.0, 8.784, 0.0], [0.0, 0.0, 48.0]], "symbols": "O Ca Al Ca O O O O O Al Al Al Al O O O O O O O Ca Ca Al Al Ca Ca O O O O O O Al Al Al Al O O O O O O O Ca Ca Al Al Ca Ca O O O O O O Al Al Al Al O O O O O O O Ca Ca Al Al Ca Ca O O O O O O Al Al Al Al O O O O O O O Ca Ca Al Al Ca Ca O O O O O O Al Al Al Al O O O O O O Ca Al Ca O Pd Pd Y Pd Pd Pd Y Pd Pd Pd Y Pd Pd Pd Y Pd Pd Pd Y Pd Pd Pd Y Pd Pd Pd Y Pd Pd Pd Y Pd Pd Pd Y Pd Pd Pd Y Pd Pd Pd Y Pd Pd Pd Y Pd Pd Pd Y Pd Pd Pd Y Pd Pd Pd Y Pd", "substrate_atoms": 115, "positions_from_the_learned_potential_A": [[0.8, 2.04, 6.74], [3.03, 1.89, 6.81], [0.29, 3.56, 7.31], [7.35, 1.17, 7.94], [4.99, 1.2, 7.83], [7.48, 3.46, 7.9], [1.29, 4.85, 7.74], [3.2, 3.09, 8.56], [5.71, 5.69, 8.4], [6.62, 4.37, 9.12], [4.61, 6.43, 9.41], [2.23, 4.42, 9.14], [4.48, 2.11, 9.25], [8.44, 0.33, 9.58], [3.15, 5.72, 9.91], [5.65, 3.17, 9.99], [3.62, 1.18, 10.47], [5.22, 7.58, 10.5], [1.28, 3.7, 10.44], [7.58, 5.14, 10.37], [7.53, 7.42, 10.6], [1.32, 1.42, 10.58], [0.0, 4.4, 11.4], [4.39, 8.78, 11.49], [2.99, 5.71, 12.26], [5.78, 3.04, 12.26], [0.77, 5.64, 12.37], [8.02, 3.18, 12.4], [3.18, 7.94, 12.44], [5.58, 0.81, 12.46], [7.55, 7.55, 12.84], [1.23, 1.23, 12.84], [2.2, 8.78, 13.63], [0.0, 2.2, 13.63], [6.59, 0.0, 13.63], [0.0, 6.59, 13.63], [4.39, 4.39, 13.63], [7.55, 1.23, 14.42], [1.23, 7.55, 14.42], [8.0, 5.62, 14.86], [0.79, 3.16, 14.86], [5.62, 8.0, 14.86], [3.16, 0.79, 14.86], [3.04, 3.04, 14.98], [5.74, 5.74, 14.98], [4.39, 0.0, 15.83], [0.0, 4.39, 15.83], [7.43, 1.35, 16.67], [1.35, 7.43, 16.67], [5.18, 1.23, 16.79], [3.6, 7.55, 16.79], [7.55, 3.6, 16.79], [1.23, 5.18, 16.79], [3.16, 3.16, 17.24], [5.62, 5.62, 17.24], [6.59, 4.39, 18.02], [4.39, 6.59, 18.02], [2.2, 4.39, 18.02], [4.39, 2.2, 18.02], [0.0, 0.0, 18.02], [3.16, 5.62, 18.81], [5.62, 3.16, 18.81], [3.6, 1.23, 19.25], [5.18, 7.55, 19.25], [1.23, 3.6, 19.25], [7.55, 5.18, 19.25], [7.43, 7.43, 19.37], [1.35, 1.35, 19.37], [0.0, 4.39, 20.22], [4.39, 0.0, 20.22], [3.04, 5.74, 21.07], [5.74, 3.04, 21.07], [0.79, 5.62, 21.19], [8.0, 3.16, 21.19], [3.16, 8.0, 21.19], [5.62, 0.79, 21.19], [7.55, 7.55, 21.63], [1.23, 1.23, 21.63], [2.2, 8.78, 22.42], [0.0, 2.2, 22.42], [6.59, 0.0, 22.42], [0.0, 6.59, 22.42], [4.39, 4.39, 22.42], [7.55, 1.23, 23.2], [1.23, 7.55, 23.2], [8.01, 5.68, 23.67], [0.73, 3.13, 23.72], [5.56, 7.93, 23.61], [3.17, 0.72, 23.72], [3.01, 2.98, 23.67], [5.76, 5.71, 23.86], [4.39, 8.67, 24.7], [0.06, 4.48, 24.6], [7.47, 1.67, 25.32], [1.25, 7.5, 25.43], [5.33, 0.95, 25.75], [3.51, 7.62, 25.85], [7.55, 3.88, 25.59], [1.4, 5.2, 25.48], [3.23, 3.01, 25.92], [5.55, 5.78, 26.19], [6.48, 4.45, 26.86], [4.28, 6.62, 27.08], [2.34, 4.34, 26.65], [4.43, 2.06, 26.82], [8.75, 0.24, 26.56], [3.26, 5.38, 27.73], [5.72, 3.0, 27.39], [3.69, 1.18, 28.14], [1.42, 3.64, 27.95], [7.41, 5.06, 28.22], [1.4, 1.34, 27.95], [8.65, 3.92, 28.73], [6.97, 0.43, 27.95], [8.13, 2.21, 28.68], [7.09, 3.98, 41.26], [4.46, 4.86, 41.26], [6.21, 5.74, 39.22], [5.34, 3.11, 39.19], [7.09, 3.98, 37.08], [4.46, 4.86, 37.08], [6.21, 5.74, 34.98], [5.33, 3.11, 34.99], [7.06, 3.99, 32.85], [4.47, 4.91, 32.81], [6.47, 5.63, 30.23], [5.21, 3.17, 30.94], [0.07, 0.47, 41.26], [6.21, 1.35, 41.26], [7.97, 2.23, 39.22], [7.09, 8.38, 39.19], [0.07, 0.47, 37.08], [6.21, 1.35, 37.08], [7.95, 2.22, 34.99], [7.1, 8.36, 34.99], [0.03, 0.42, 32.9], [6.11, 1.31, 32.86], [7.87, 2.08, 30.84], [6.9, 8.29, 30.84], [3.58, 2.23, 41.26], [0.94, 3.11, 41.26], [2.7, 3.98, 39.22], [1.82, 1.35, 39.19], [3.58, 2.23, 37.08], [0.94, 3.11, 37.08], [2.71, 4.0, 35.01], [1.82, 1.33, 35.0], [3.56, 2.29, 32.89], [0.96, 3.11, 33.0], [2.85, 4.31, 29.78], [1.8, 1.51, 31.02], [5.34, 7.5, 41.26], [2.7, 8.38, 41.26], [4.46, 0.47, 39.22], [3.58, 6.62, 39.19], [5.34, 7.5, 37.08], [2.7, 8.38, 37.08], [4.45, 0.47, 34.99], [3.59, 6.63, 34.99], [5.35, 7.48, 32.89], [2.76, 8.42, 32.8], [4.22, 0.63, 30.17], [3.79, 6.71, 30.78], [1.82, 5.74, 41.26], [7.97, 6.62, 41.26], [0.94, 7.5, 39.22], [0.06, 4.86, 39.19], [1.82, 5.74, 37.08], [7.97, 6.62, 37.08], [0.96, 7.48, 34.95], [0.06, 4.87, 34.98], [1.94, 5.77, 32.81], [7.96, 6.57, 32.8], [0.94, 7.5, 30.79], [0.27, 4.72, 31.02]], "relaxed_positions_A": [[0.8, 2.04, 6.74], [3.03, 1.89, 6.81], [0.29, 3.56, 7.31], [7.35, 1.17, 7.94], [4.99, 1.2, 7.83], [7.48, 3.46, 7.9], [1.29, 4.85, 7.74], [3.2, 3.09, 8.56], [5.71, 5.69, 8.4], [6.62, 4.37, 9.12], [4.61, 6.43, 9.41], [2.23, 4.42, 9.14], [4.48, 2.11, 9.25], [8.44, 0.33, 9.58], [3.15, 5.72, 9.91], [5.65, 3.17, 9.99], [3.62, 1.18, 10.47], [5.22, 7.58, 10.5], [1.28, 3.7, 10.44], [7.58, 5.14, 10.37], [7.53, 7.42, 10.6], [1.32, 1.42, 10.58], [0.0, 4.4, 11.4], [4.39, 8.78, 11.49], [2.99, 5.71, 12.26], [5.78, 3.04, 12.26], [0.77, 5.64, 12.37], [8.02, 3.18, 12.4], [3.18, 7.94, 12.44], [5.58, 0.81, 12.46], [7.55, 7.55, 12.84], [1.23, 1.23, 12.84], [2.2, 8.78, 13.63], [0.0, 2.2, 13.63], [6.59, 0.0, 13.63], [0.0, 6.59, 13.63], [4.39, 4.39, 13.63], [7.55, 1.23, 14.42], [1.23, 7.55, 14.42], [8.0, 5.62, 14.86], [0.79, 3.16, 14.86], [5.62, 8.0, 14.86], [3.16, 0.79, 14.86], [3.04, 3.04, 14.98], [5.74, 5.74, 14.98], [4.39, 0.0, 15.83], [0.0, 4.39, 15.83], [7.43, 1.35, 16.67], [1.35, 7.43, 16.67], [5.18, 1.23, 16.79], [3.6, 7.55, 16.79], [7.55, 3.6, 16.79], [1.23, 5.18, 16.79], [3.16, 3.16, 17.24], [5.62, 5.62, 17.24], [6.59, 4.39, 18.02], [4.39, 6.59, 18.02], [2.2, 4.39, 18.02], [4.39, 2.2, 18.02], [0.0, 0.0, 18.02], [3.16, 5.62, 18.81], [5.62, 3.16, 18.81], [3.6, 1.23, 19.25], [5.18, 7.55, 19.25], [1.23, 3.6, 19.25], [7.55, 5.18, 19.25], [7.43, 7.43, 19.37], [1.35, 1.35, 19.37], [0.0, 4.39, 20.22], [4.39, 0.0, 20.22], [3.04, 5.74, 21.07], [5.74, 3.04, 21.07], [0.79, 5.62, 21.19], [8.0, 3.16, 21.19], [3.16, 8.0, 21.19], [5.62, 0.79, 21.19], [7.55, 7.55, 21.63], [1.23, 1.23, 21.63], [2.2, 8.78, 22.42], [0.0, 2.2, 22.42], [6.59, 0.0, 22.42], [0.0, 6.59, 22.42], [4.39, 4.39, 22.42], [7.55, 1.23, 23.2], [1.23, 7.55, 23.2], [8.01, 5.67, 23.65], [0.75, 3.14, 23.69], [5.56, 7.92, 23.6], [3.17, 0.72, 23.71], [3.02, 2.98, 23.71], [5.76, 5.7, 23.88], [4.38, 8.65, 24.69], [0.07, 4.48, 24.6], [7.45, 1.66, 25.33], [1.25, 7.51, 25.45], [5.29, 0.96, 25.72], [3.53, 7.57, 25.82], [7.57, 3.87, 25.59], [1.4, 5.2, 25.47], [3.22, 3.01, 25.95], [5.52, 5.7, 26.17], [6.49, 4.42, 26.86], [4.31, 6.6, 27.09], [2.34, 4.35, 26.67], [4.43, 2.05, 26.83], [8.75, 0.27, 26.56], [3.27, 5.37, 27.74], [5.8, 2.92, 27.36], [3.71, 1.2, 28.18], [1.41, 3.66, 27.96], [7.38, 5.06, 28.23], [1.4, 1.36, 27.96], [8.65, 3.96, 28.78], [6.97, 0.51, 27.99], [8.16, 2.24, 28.75], [7.1, 4.0, 41.26], [4.46, 4.87, 41.26], [6.22, 5.75, 39.21], [5.34, 3.12, 39.19], [7.1, 4.0, 37.08], [4.46, 4.88, 37.08], [6.22, 5.75, 34.97], [5.34, 3.12, 34.97], [7.05, 4.0, 32.85], [4.47, 4.93, 32.76], [6.46, 5.69, 30.24], [5.23, 3.18, 30.92], [0.07, 0.48, 41.26], [6.22, 1.36, 41.26], [7.98, 2.24, 39.21], [7.1, 8.39, 39.19], [0.07, 0.48, 37.08], [6.22, 1.36, 37.08], [7.96, 2.23, 34.98], [7.1, 8.38, 34.97], [0.05, 0.43, 32.9], [6.11, 1.31, 32.86], [7.9, 2.13, 30.9], [6.95, 8.32, 30.86], [3.59, 2.24, 41.26], [0.95, 3.12, 41.26], [2.71, 4.0, 39.21], [1.83, 1.36, 39.19], [3.59, 2.24, 37.08], [0.95, 3.12, 37.08], [2.73, 4.01, 34.99], [1.83, 1.35, 34.98], [3.57, 2.32, 32.85], [0.97, 3.13, 32.99], [2.82, 4.32, 29.82], [1.81, 1.51, 31.01], [5.34, 7.51, 41.26], [2.71, 8.39, 41.26], [4.46, 0.48, 39.21], [3.58, 6.63, 39.19], [5.34, 7.51, 37.08], [2.71, 8.39, 37.08], [4.45, 0.49, 34.98], [3.6, 6.64, 34.96], [5.35, 7.48, 32.86], [2.77, 8.43, 32.78], [4.25, 0.61, 30.2], [3.76, 6.71, 30.76], [1.83, 5.75, 41.26], [7.98, 6.63, 41.26], [0.95, 7.51, 39.21], [0.07, 4.88, 39.19], [1.83, 5.75, 37.08], [7.98, 6.63, 37.08], [0.97, 7.49, 34.95], [0.07, 4.88, 34.97], [1.95, 5.78, 32.81], [7.97, 6.59, 32.8], [0.95, 7.49, 30.81], [0.25, 4.76, 31.03]], "largest_force_eV_per_A": 0.059}, "notes_on_the_results": {"warnings": ["Ca₄Al₆O₁₃'s bare levels, and so the dipole, are those of its partly filled plane, and may be far from a real surface's. So may the line-up, where the crystals hardly bond.", "The joined cell has rearranged, moving an atom of Ca in Ca₄Al₆O₁₃ by 3.4 Å, and another search could end elsewhere.", "Alone, the slab of Ca₄Al₆O₁₃ has rearranged, moving an atom of Ca by 1.4 Å. Its bare levels are that slab's, and the work is measured against it."]}, "run_times": ["structure search with the learned potential PET-MAD and D3 (175 atoms): 491 s on 16 vCPUs (AMD EPYC).", "r²SCAN+rVV10 potentials and edges of a bulk crystal in our DFT code (23 atoms): 21 s on 16 vCPUs (Intel Xeon).", "HSE06 band edges of a bulk crystal in our DFT code (23 atoms): 90 s on 16 vCPUs (AMD EPYC).", "r²SCAN+rVV10 relaxation of a slab in our DFT code, 5 runs (60 to 175 atoms): 56 to 738 s each on 16 vCPUs (AMD EPYC, Intel Xeon).", "r²SCAN+rVV10 single point of a slab in our DFT code, 5 runs (60 to 175 atoms): 37 to 792 s each on 16 vCPUs (AMD EPYC, Intel Xeon)."]}